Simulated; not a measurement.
{"property": "nucleation of a metal on a surface: a small cluster, flat against heaped", "metal": "Pd", "atoms": 6, "substrate": "Ti(0001)", "series": ["Pd clusters on Ti(0001), by the number of atoms", "Clusters of 6 atoms on Ti(0001), by the metal", "Clusters of 6 Pd atoms, by the substrate"], "slab": "The slab was cut from the bulk crystal, and its lowest 32 atoms are held. Its cell has 64 atoms.", "method": "Plane-wave PAW DFT, with a dipole correction, a 3×3 k-mesh and 0.15 eV of Gaussian smearing, from which the energies are extrapolated to none. PBEsol (cutoff 420 eV) chose the structures. r²SCAN+rVV10 (450 eV) and RPBE (420 eV) relaxed those again wherever they give a value, with no wider search. Each of these has its own lattice constant, with r²SCAN+rVV10's c/a. In the DFT code each final energy had a search for lower electronic states with collinear spins, which doesn't try every magnetic order. There is no spin–orbit, zero-point or thermal term, and no vibrations were calculated. The free atom is in each method's lowest state, which needn't be the real atom's.", "search": "The learned potentials PET-MAD-S v1.6.0 and PET-OMat-S v1.0.0 (with D3) relaxed 216 random, grown and altered starts, and any that split or came within 4.3 Å of its periodic image was dropped. PBEsol at 420 eV on a 2×2 k-mesh shifted off Γ began to relax 14 of their low structures, and went on with 7, of which 2 had the full settings. A potential also chose some of the relaxations' steps, but every structure here ends on DFT's own forces (at most 0.06 eV/Å, or 0.08 in the other relaxed methods).", "definitions": "A cluster is heaped if an atom sits on top of others, or stands over 1.2 Å above one and clearly further from the slab, so an upright one counts. Any other is called flat, and can be tilted, puckered or even three-dimensional. Either may be a saddle. One under which a bond of the slab has parted counts apart, as reacted. Reactions, alloying and defects weren't searched for. But for their difference, the energies are of the lower of flat and heaped, and a positive binding is a gain.", "known_errors": "This method missed our own marks against measurements. In r²SCAN+rVV10, dimers' binding on metals had a median error of 47% (0.09 eV; always guessing the measured median gives 34%), too strong in 6 of 14, with the right sign in 10 of 11 changes over 0.1 eV. Lone atoms' binding, nearly all on metals, had a median error of 26% (0.53 eV; always guessing the measured median gives 15%), too strong in 21 of 26, with the right sign in 48 of 62 changes over 0.1 eV. Whether the flat cluster of six is the lower gave the observed wetting in 50 of 59 pairs, and wrongly said 'wets' in 9 and 'does not wet' in 0, while guessing that metals alone are wetted gets 50. No nitride, silica or passivated face was among these. A search of twice the effort from another seed, on 25 random pairs of this sort, ended over 0.1 eV lower for 8 of 129 structures and as much higher for 1 (by at most 1.2 eV, or 11% of that one's binding against free atoms). It found 6 forms that the first hadn't, and missed 3. With a denser mesh (and a metal one layer thicker) or a wider sheet, the binding per atom of 12 clusters of four against free atoms moved by at most 0.09 eV (2%). Heaped less flat moved by at most 0.11 eV (10% of its mean size), but for one case whose new search missed the lowest heap, by 2.0 eV.", "doubts": ["Bulk Pd is magnetic in r²SCAN+rVV10 and RPBE, which the real metal isn't.", "Some of these results are doubtful; see the notes after them."], "energies_eV": {"binding per atom, against lone adatoms": {"PBEsol": 0.06, "r²SCAN+rVV10": 0.29, "RPBE": 0.06}, "binding of the last atom, against a lone adatom": {"PBEsol": 0.13, "r²SCAN+rVV10": 0.42, "RPBE": 0.1}, "energy per atom over the bulk metal": {"PBEsol": -1.06, "r²SCAN+rVV10": -0.83, "RPBE": -1.2}, "binding per atom, against free atoms": {"PBEsol": 5.5, "r²SCAN+rVV10": 5.27, "RPBE": 4.29}, "binding against two clusters, of 4 and 2 atoms": {"PBEsol": 0.26, "r²SCAN+rVV10": 0.54, "RPBE": 0.14}, "binding against two clusters, of 3 and 3 atoms": {"PBEsol": 0.22, "r²SCAN+rVV10": 0.59, "RPBE": 0.02}}, "agreement_on_the_sign": {"binding per atom, against lone adatoms": "all 3 methods agree"}, "forms_not_found": {"heaped": "Of the heaped structures that PBEsol followed, 3 became flat."}, "structures_in_PBEsol": {"surface_cell_ang": [[11.6, 0.0], [5.8, 10.05]], "flat": {"shape": "planar", "raised_atoms": 0, "distances_between_neighbours_ang": [2.75, 2.75, 2.75, 2.75, 2.75, 2.76], "each_atom's_nearest_in_the_slab_ang": ["Ti 2.47, Ti 2.55, Ti 2.81", "Ti 2.46, Ti 2.50, Ti 2.52", "Ti 2.46, Ti 2.50, Ti 2.52", "Ti 2.47, Ti 2.55, Ti 2.81", "Ti 2.46, Ti 2.51, Ti 2.52", "Ti 2.47, Ti 2.55, Ti 2.81"], "heights_over_the_clean_slab's_highest_atom_but_H_ang": [1.87, 1.78, 1.78, 1.87, 1.78, 1.87], "largest_move_of_a_slab_atom_but_H_ang": 0.27, "atoms'_Hirshfeld_moments_muB": [0.0, 0.0, 0.0, 0.0, 0.0, 0.0], "moment_of_the_cell_muB": 10.9, "work_function_eV": 4.32, "binding_within_the_cluster_lifted_off_and_frozen_eV": 7.16, "binding_of_that_frozen_cluster_to_the_slab_eV": 25.85, "distance_to_its_periodic_image_ang": 5.2, "atoms_from_its_middle_ang": ["Pd 0.70 1.43 0.04", "Pd 1.43 4.08 -0.04", "Pd -4.25 -0.79 -0.04", "Pd 0.89 -1.32 0.04", "Pd 2.81 -3.28 -0.04", "Pd -1.59 -0.11 0.04"], "nearest_slab_atoms_ang": ["Ti 4.37 -2.48 -1.78", "Ti -4.34 -2.55 -1.77", "Ti -0.04 5.03 -1.77", "Ti 1.42 -2.59 -2.01", "Ti 1.52 2.53 -2.01", "Ti -2.95 0.06 -2.01", "Ti -5.87 0.00 -1.80", "Ti 2.93 5.08 -1.80", "Ti 2.93 -5.08 -1.80", "Ti 0.00 0.00 -1.95", "Ti 2.77 -0.05 -1.60", "Ti -1.44 -2.38 -1.60", "Ti -1.35 2.43 -1.60"]}}, "lone_adatom": {"binding_against_the_free_atom_eV": {"PBEsol": 5.44, "r²SCAN+rVV10": 4.99, "RPBE": 4.23}, "in_PBEsol": {"each_atom's_nearest_in_the_slab_ang": ["Ti 2.47, Ti 2.47, Ti 2.50"], "heights_over_the_clean_slab's_highest_atom_but_H_ang": [1.75], "largest_move_of_a_slab_atom_but_H_ang": 0.13, "atoms'_Hirshfeld_moments_muB": [0.0], "moment_of_the_cell_muB": 14.2, "work_function_eV": 4.41}}, "free_atom's_unpaired_electrons": {"PBEsol": 0.0, "r²SCAN+rVV10": 0.0, "RPBE": 0.0}, "bulk_metal_cohesive_energy_eV": {"PBEsol": 4.44, "r²SCAN+rVV10": 4.44, "RPBE": 3.09}, "clean_slab_in_PBEsol": {"work_function_eV": 4.47}, "other_runs": "Those of the lone adatom, the clean slab and the other references are in this pair's record of two atoms, and each smaller cluster's in its own.", "notes_on_the_results": {"doubts": ["With 4 and 5 Pd a learned potential gave a lower structure that came too near its periodic image, such as an endless chain, so a larger cell may hold a lower and longer shape.", "The program questioned the state or energy of the lone adatom in PBEsol (unconfirmed_state), the flat cluster of 5 in PBEsol (unconfirmed_state), the flat cluster in PBEsol (unconfirmed_state) and the clean slab in PBEsol (unconfirmed_state).", "The clean slab is magnetic in PBEsol, r²SCAN+rVV10 and RPBE, which may be an artefact, and the energies there include whatever of that magnetism the metal quenches."]}, "run_times": ["search for a cluster's structures on the learned potential PET-MAD-S v1.6.0 (70 atoms): 505 s on 8 vCPUs (Intel Xeon).", "search for a cluster's structures on the learned potential PET-OMat-S v1.0.0 (70 atoms): 749 s on 8 vCPUs (AMD EPYC).", "PBEsol points of a first look at a cluster (first steps chosen on PET-MAD-S v1.6.0, corrected to them), in the DFT code, 9 runs (70 atoms): 22 to 29 s each on one H100.", "PBEsol points of a first look at a cluster (first steps chosen on PET-OMat-S v1.0.0, corrected to them), in the DFT code, 5 runs (70 atoms): 20 to 24 s each on one H100.", "PBEsol points that relax a cluster (first steps chosen on PET-MAD-S v1.6.0, corrected to them), in the DFT code, 5 runs (70 atoms): 33 to 80 s each on one H100.", "PBEsol points that relax a cluster, with the search for lower states (first steps chosen on PET-MAD-S v1.6.0, corrected to them), in the DFT code, 2 runs (70 atoms): 75 to 83 s each on one H100.", "r²SCAN+rVV10 points that relax a cluster, with the search for lower states (first steps chosen on PET-MAD-S v1.6.0, corrected to them), in the DFT code (70 atoms): 60 s on one H100.", "RPBE points that relax a cluster, with the search for lower states (first steps chosen on PET-MAD-S v1.6.0, corrected to them), in the DFT code (70 atoms): 43 s on one H100.", "PBEsol single points of a cluster lifted off its slab, with the search for lower states, in the DFT code (6 atoms): 19 s on one H100."]}